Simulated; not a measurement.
{"series": "Paramagnetic Os on a cation's site, where that cation's formal charge and the defect's charge add to +3, with S = 1/2", "what_changes": "the host or the site, and with them perhaps the atom that holds the spin", "about": "These values are gathered from the members' own records, and the series may have further members that aren't given here. A pair of members is compared in the methods that have both. The methods disagree on it if two put it in opposite orders, each by more than any stated margin, and it's otherwise too close to tell if one is within that margin. Signs are counted likewise. A percentage is null where the mean size is within the margin. Agreement between methods doesn't show that they're right.", "quantities": [{"quantity": "the isotropic hyperfine coupling of ¹⁸⁹Os, in MHz", "methods_and_checks": ["These are calculated by DFT in VASP, in HSE06, a dielectric-dependent PBE0, r²SCAN and PBEsol, all at HSE06's static structure, with no spin–orbit coupling. Even in the hybrids, a small isotropic part can be off by tens of per cent or more for that reason, as each record's tests on radicals show. Each cell has one k-point. For the same spin density a coupling goes as 1/S. Against measured couplings, HSE06's median error in size was 7% for nuclei other than transition-metal guests' own, which passed our check, and 39% for those, which missed it: d³ and d⁵ ions were too small, and the d⁷ and d⁸ ions of Co, Ni and Cu too large."], "members": [{"member": "Os_Al(0) in wurtzite AlN", "note": "the PAW file's error in its metal's a is large", "HSE06": -149.0, "DD-PBE0": -172.0, "PBEsol": -52.9}, {"member": "Os_Al(0) in α-Al₂O₃", "note": "the PAW file's error in its metal's a is large", "HSE06": -306.0, "DD-PBE0": -381.0, "PBEsol": -182.0}, {"member": "Os_Ga(0) in wurtzite GaN", "note": "the PAW file's error in its metal's a is large", "HSE06": 11.4, "DD-PBE0": 13.2, "PBEsol": 129.0}, {"member": "Os_Ga(0) in zinc-blende GaAs", "note": "its one k-point may be rough; the PAW file's error in its metal's a is large. In PBEsol this coupling differs between the one k-point and a mesh by 12% of the larger.", "HSE06": -95.7, "DD-PBE0": -66.4, "PBEsol": -21.0}, {"member": "Os_Ga(0) in zinc-blende GaP", "note": "the PAW file's error in its metal's a is large", "HSE06": -106.0, "DD-PBE0": -83.0}, {"member": "Os_Ga(0) in β-Ga₂O₃", "note": "on site 2 of Ga's 2 kinds (6 O at a mean 2.00 Å in the crystal); the PAW file's error in its metal's a is large", "HSE06": -249.0, "DD-PBE0": -302.0}, {"member": "Os_Ge(-1) in rutile GeO₂", "note": "the PAW file's error in its metal's a is large. In PBEsol this coupling differs between the one k-point and a mesh by 12% of the larger.", "HSE06": -306.0, "DD-PBE0": -348.0, "PBEsol": -241.0}, {"member": "Os_Hf(-1) in monoclinic HfO₂", "note": "the PAW file's error in its metal's a is large", "HSE06": -253.0, "DD-PBE0": -280.0, "PBEsol": -116.0}, {"member": "Os_In(0) in zinc-blende InP", "note": "the PAW file's error in its metal's a is large", "HSE06": -117.0, "DD-PBE0": -89.4, "PBEsol": -34.6}, {"member": "Os_Mg(+1) in rock-salt MgO", "note": "the PAW file's error in its metal's a is large", "HSE06": -338.0, "DD-PBE0": -421.0, "PBEsol": -217.0}, {"member": "Os_Si(-1) in β-Si₃N₄", "note": "the PAW file's error in its metal's a is large", "HSE06": -144.0, "DD-PBE0": -171.0, "PBEsol": -59.5}, {"member": "Os_Ti(-1) in rutile TiO₂", "note": "the PAW file's error in its metal's a is large", "HSE06": -330.0, "DD-PBE0": -319.0, "PBEsol": -210.0}, {"member": "Os_Ti(-1) in tetragonal SrTiO₃", "note": "its own record has a further note; the PAW file's error in its metal's a is large", "HSE06": -368.0, "DD-PBE0": -363.0, "PBEsol": -209.0}, {"member": "Os_Zr(-1) in monoclinic ZrO₂", "note": "a small coupling of Zr is rough; the PAW file's error in its metal's a is large", "HSE06": -242.0, "DD-PBE0": -261.0, "PBEsol": -109.0}]}, {"quantity": "the net spin in the space that is nearer to the guest than to any other atom, in electrons", "methods_and_checks": ["These are calculated by DFT in VASP, in HSE06, a dielectric-dependent PBE0, r²SCAN and PBEsol, all at HSE06's static structure, with no spin–orbit coupling. Even in the hybrids, a small isotropic part can be off by tens of per cent or more for that reason, as each record's tests on radicals show. Each cell has one k-point. For the same spin density a coupling goes as 1/S. Against measured couplings, HSE06's median error in size was 7% for nuclei other than transition-metal guests' own, which passed our check, and 39% for those, which missed it: d³ and d⁵ ions were too small, and the d⁷ and d⁸ ions of Co, Ni and Cu too large."], "members": [{"member": "Os_Al(0) in wurtzite AlN", "note": "the PAW file's error in its metal's a is large", "HSE06": 0.649, "DD-PBE0": 0.645, "r²SCAN": 0.623, "PBEsol": 0.573}, {"member": "Os_Al(0) in α-Al₂O₃", "note": "the PAW file's error in its metal's a is large", "HSE06": 0.785, "DD-PBE0": 0.795, "r²SCAN": 0.765, "PBEsol": 0.731}, {"member": "Os_Ga(0) in wurtzite GaN", "note": "the PAW file's error in its metal's a is large", "HSE06": 0.635, "DD-PBE0": 0.617, "r²SCAN": 0.596, "PBEsol": 0.518}, {"member": "Os_Ga(0) in zinc-blende GaAs", "note": "its one k-point may be rough; the PAW file's error in its metal's a is large", "HSE06": 0.544, "DD-PBE0": 0.468, "r²SCAN": 0.498, "PBEsol": 0.402}, {"member": "Os_Ga(0) in zinc-blende GaP", "note": "the PAW file's error in its metal's a is large", "HSE06": 0.477, "DD-PBE0": 0.432, "r²SCAN": 0.437, "PBEsol": 0.376}, {"member": "Os_Ga(0) in β-Ga₂O₃", "note": "on site 2 of Ga's 2 kinds (6 O at a mean 2.00 Å in the crystal); the PAW file's error in its metal's a is large", "HSE06": 0.811, "DD-PBE0": 0.813, "r²SCAN": 0.79, "PBEsol": 0.755}, {"member": "Os_Ge(-1) in rutile GeO₂", "note": "the PAW file's error in its metal's a is large", "HSE06": 0.795, "DD-PBE0": 0.794, "r²SCAN": 0.772, "PBEsol": 0.827}, {"member": "Os_Hf(-1) in monoclinic HfO₂", "note": "the PAW file's error in its metal's a is large", "HSE06": 0.82, "DD-PBE0": 0.815, "r²SCAN": 0.802, "PBEsol": 0.768}, {"member": "Os_In(0) in zinc-blende InP", "note": "the PAW file's error in its metal's a is large", "HSE06": 0.478, "DD-PBE0": 0.416, "r²SCAN": 0.428, "PBEsol": 0.341}, {"member": "Os_Mg(+1) in rock-salt MgO", "note": "the PAW file's error in its metal's a is large", "HSE06": 0.783, "DD-PBE0": 0.796, "r²SCAN": 0.756, "PBEsol": 0.72}, {"member": "Os_Si(-1) in β-Si₃N₄", "note": "the PAW file's error in its metal's a is large", "HSE06": 0.655, "DD-PBE0": 0.655, "r²SCAN": 0.63, "PBEsol": 0.586}, {"member": "Os_Ti(-1) in rutile TiO₂", "note": "the PAW file's error in its metal's a is large", "HSE06": 0.781, "DD-PBE0": 0.748, "r²SCAN": 0.743, "PBEsol": 0.667}, {"member": "Os_Ti(-1) in tetragonal SrTiO₃", "note": "its own record has a further note; the PAW file's error in its metal's a is large", "HSE06": 0.769, "DD-PBE0": 0.75, "r²SCAN": 0.73, "PBEsol": 0.626}, {"member": "Os_Zr(-1) in monoclinic ZrO₂", "note": "a small coupling of Zr is rough; the PAW file's error in its metal's a is large", "HSE06": 0.821, "DD-PBE0": 0.814, "r²SCAN": 0.803, "PBEsol": 0.77}], "agreement": {"margin": 0.02, "all methods": {"on_each_member's_sign": {"agree": 14, "disagree": 0}, "on_each_pair's_order": {"agree": 66, "disagree": 2, "too_close_to_tell": 23}}, "DD-PBE0 against HSE06": {"on_each_member's_sign": {"agree": 14, "disagree": 0}, "on_each_pair's_order": {"agree": 67, "disagree": 0, "too_close_to_tell": 24}, "mean_difference": -0.0175, "mean_absolute_difference_as_percent_of_the_mean_size": 3.0, "mean_absolute_difference_in_changes_between_members_as_percent_of_their_mean_size": 21.3}, "r²SCAN against HSE06": {"on_each_member's_sign": {"agree": 14, "disagree": 0}, "on_each_pair's_order": {"agree": 74, "disagree": 0, "too_close_to_tell": 17}, "mean_difference": -0.0307, "mean_absolute_difference_as_percent_of_the_mean_size": 4.4, "mean_absolute_difference_in_changes_between_members_as_percent_of_their_mean_size": 9.0}, "PBEsol against HSE06": {"on_each_member's_sign": {"agree": 14, "disagree": 0}, "on_each_pair's_order": {"agree": 72, "disagree": 2, "too_close_to_tell": 17}, "mean_difference": -0.0816, "mean_absolute_difference_as_percent_of_the_mean_size": 12.3, "mean_absolute_difference_in_changes_between_members_as_percent_of_their_mean_size": 38.1}}}]}